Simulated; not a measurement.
{"formula": "HfRh4Si2", "space_group": "Pnma", "property": "orbital make-up of the electronic states", "method": {"name": "r²SCAN, with Löwdin's projections of the states", "program": "our DFT code", "known_error": "In our tests on 61 crystals, our DFT code and VASP agreed within 0.05 eV on a centre and 1 point on a share nine times in ten, but another choice of orbitals often changes a share by 10 to 60% of itself, and typically moves a centre by 0.1 eV, or by 0.3 for an early metal's d and 0.7 for a metal's p."}, "notes": ["Our DFT code projects the states on free atoms' orbitals, made orthogonal by Löwdin's method, and our own script averages over energy, so counts and shares are approximate.", "A shell's centre is the mean energy of the middle 80% of its filled states, over all its element's atoms, and its marks are the means around their 10% and 90% points. Its count includes its share of the bonds, so a formally empty shell has one too.", "Energies are from the Fermi level, and states are counted down to −12 eV, or −17 for Hf 5d and Si 3p. A shell may have gaps between its marks, so its centre is a mean and needn't be a level. Weight in a distant band can pull a mark far out, and the centre too.", "Densities of states are of both spins, and are converged to about 5%, except beside narrow peaks and in dips. Those at the Fermi level are averaged over about 0.1 eV, so beside a steep edge they take in its tail.", "The rest of the states lies in shells that aren't named, such as most elements' outer s, or in no orbital, as between the atoms. Most metals' empty p shells aren't projected on, so their neighbours' counts and shares take in part of that weight.", "These states are calculated without spin–orbit coupling, which would split Hf 5d."], "structure": {"cell": {"a": 11.107, "b": 4.039, "c": 8.814}, "sites": [["Hf", "4c", 0.1757, 0.25, 0.1432], ["Rh", "4c", 0.1587, 0.25, 0.491], ["Rh", "4c", 0.2366, 0.25, 0.8044], ["Rh", "4c", 0.4401, 0.25, 0.1716], ["Rh", "4c", 0.4994, 0.25, 0.6144], ["Si", "4c", 0.3611, 0.25, 0.4141], ["Si", "4c", 0.443, 0.25, 0.8829]], "relaxed_in": "r²SCAN", "starting_structure": "a guess, made by putting other elements into another crystal's structure, and relaxing or resizing it with learned potentials"}, "values": {"filled_shells": {"Hf 5d": {"electrons_per_atom": 2.8, "centre_eV": -3.35, "lower_mark_eV": -7.0, "upper_mark_eV": -0.7}, "Rh 4d": {"electrons_per_atom": 8.4, "centre_eV": -3.29, "lower_mark_eV": -5.7, "upper_mark_eV": -1.3}, "Si 3p": {"electrons_per_atom": 2.7, "centre_eV": -4.8, "lower_mark_eV": -6.7, "upper_mark_eV": -1.5}}, "states_at_the_fermi_level_per_eV_per_atom": 0.43, "mean_states_per_eV_per_atom_in_ranges_from_the_fermi_level": {"−1.5 to 0 eV": 0.54, "−0.3 to 0 eV": 0.35, "0 to 0.3 eV": 0.3, "0 to 1.5 eV": 0.47}, "shares_at_the_fermi_level_percent": {"Rh 4d": 56, "Hf 5d": 19, "Si 3p": 13, "the rest": 11}, "states_at_the_fermi_level_per_eV_per_atom_of_its_element": {"Hf 5d": 0.58, "Rh 4d": 0.42, "Si 3p": 0.2}}, "ground_state": {"method": "r²SCAN", "program": "our DFT code", "energy_above_hull_meV_per_atom": 0, "magnetic_order": "none"}, "notes_on_the_results": {"notes": ["Within 1.5 eV of the Fermi level the density of states, per eV and atom and averaged over about 0.1 eV, is highest (0.90) at −1.40 eV. Within 1.5 eV of the Fermi level it is lowest (0.25) at +0.20 eV."]}, "run_times": {"this_property": ["Our DFT code, r²SCAN single point with density of states (28 atoms, 144 k-points, 768-point k-mesh for the density of states): 3.6 min on 16 vCPUs (Intel Xeon)."]}}